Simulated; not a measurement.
{"formula": "Cm2Se2S", "space_group": "Cmcm", "property": "magnetic ordering temperature, exchange couplings and magnons", "method": {"name": "r²SCAN+rVV10 fit to collinear orders' energies, with a classical Monte Carlo", "program": "The DFT code and UppASD 6.0.2", "known_error": "Our tests had too few crystals with such spins to give its error."}, "notes": ["The couplings are from the energies of collinear orders, with the relaxed crystal held. 22 runs were made, in cells of up to 20 atoms. The k-meshes have 40 to 96 points.", "The Curie–Weiss temperature is much rougher than an ordering temperature, and can have the wrong sign where couplings compete.", "With the same couplings, quantum spins S would have mean-field and Curie–Weiss temperatures (S + 1)/S times as large as these classical ones.", "An element's sites are numbered as they come in the structure.", "The remaining notes are on the crystal's structure and ground state.", "Nearly all the compounds of Cm from which the hull is built are copies of like elements' compounds, so a missing competing phase is likelier than usual.", "r²SCAN+rVV10 can choose the wrong magnetic order, or give one to a crystal that really has none."], "caution": "Some of these results are doubtful; see the notes after them.", "structure": {"cell": {"a": 4.04, "b": 13.298, "c": 9.614}, "sites": [["Cm", "4a", 0, 0, 0], ["Cm", "4c", 0, 0.2612, 0.25], ["Se", "8f", 0, 0.3515, 0.5662], ["S", "4c", 0, 0.9032, 0.25]], "relaxed_in": "r²SCAN+rVV10", "starting_structure": "a guess, made by putting other elements into another crystal's structure, with its cell estimated from like compounds, by learned potentials and a fit to DFT's volumes"}, "values": {"curie_temperature_K": null}, "ground_state": {"method": "r²SCAN+rVV10", "program": "dft", "energy_above_hull_meV_per_atom": 14, "magnetic_order": "ferrimagnetic"}, "notes_on_the_results": {"notes": ["Because of the f moments of Cm, none of the figures below is given as a value.", "They are fitted to E = −Σ J e·e over pairs of unit vectors, so a positive J favours parallel spins. There are 13 couplings, out to 8.1 Å, which take in those of longer bonds. Of the couplings, 4 are too small to tell from none, and taken as none. The fit has no separate term for 4 bonds within that reach, the shortest at 7.25 Å, so their couplings are either missing or taken in by others. The model lacks a coupling between spins two steps apart along a row of neighbours, at 8.1 Å, which no order in a merely doubled cell can show. The fit misses the energies by 0.08 meV per spin, where those energies span 12 meV per spin. With only 7 of the couplings it misses by 0.21, so the others may be standing in for something else, and the results are rough. The spins are Cm1 7.0 and Cm2 7.0 μB, by the orders' net moments. Spin–orbit coupling is left out, and the functional describes the f moments of Cm badly, so what follows may be far from the truth.", "The chief couplings in meV, each with the first atom's number of such neighbours and how their spins lie: Cm1–Cm1 +1.17 (2 at 4.04 Å, parallel), −1.00 (2 at 4.81 Å, parallel), −0.11 (4 at 6.28 Å, parallel); Cm2–Cm2 −1.08 (2 at 4.04 Å, parallel), +0.49 (4 at 5.22 Å, parallel), −0.17 (2 at 7.97 Å, parallel); Cm1–Cm2 −0.63 (2 at 4.22 Å, opposed), −2.35 (4 at 4.47 Å, opposed), −0.21 (4 at 5.84 Å, opposed).", "All of one atom's couplings add up to: Cm1 +11.4, Cm2 +11.0 meV. In such a sum each counts as positive where it favours this order. In the model, parallel spins lie 12 meV per spin above this order, with the structure held.", "In the model this order is stable against every small turn, so no spiral, canting or other order lies lower. But the coupling that the model lacks, two steps along a row, can turn such an order into a spiral, and usually lowers the ordering temperature. So a spiral isn't ruled out for the crystal.", "In a classical Monte Carlo (UppASD) it orders at 30 K, against 43 K in mean field. The Curie–Weiss temperature is −46 K for these classical spins.", "Magnons, by UppASD's linear spin-wave theory without anisotropy: their band is 4.4 meV wide, and long waves travel at 1.4 km/s in the fastest direction and 1.1 in the slowest.", "The remaining notes are on the crystal's structure and ground state.", "Its opposed Cm moments are equal, as in an antiferromagnet, and it counts as ferrimagnetic only because no symmetry relates their sites.", "At its size, the gap in r²SCAN+rVV10 is typically 20 to 40% too narrow, by our tests, and can be under half the real one."]}, "run_times": {"this_property": ["r²SCAN+rVV10 single point, 2 runs (10 atoms, 96 k-points, spin-polarised): 99 s to 3.2 min each on 4 vCPUs (Intel Xeon).", "r²SCAN+rVV10 single point, 20 runs (spin-polarised): from 27 s (20 atoms, 40 k-points) to 2.3 min (20 atoms, 48 k-points) on 16 vCPUs, summing to 25 min.", "UppASD, classical Heisenberg Monte Carlo temperature scan with the model's ground state and spin waves (4 spins and 36 couplings per cell, supercells of some thousands of spins): 20 s on 16 vCPUs (AMD EPYC).", "Together these used 7.1 vCPU-hours."]}}